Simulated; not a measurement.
{"series": "Adsorption of the methylaluminium chlorides on fluorinated α-Al₂O₃(0001), with 15.3 bridging F per nm²", "what_changes": "the number of Cl", "about": "These values are gathered from the members' own records, and the series may have further members that aren't given here. A pair of members is compared in the methods that have both. The methods disagree on it if two put it in opposite orders, each by more than any stated margin, and it's otherwise too close to tell if one is within that margin. Signs are counted likewise. A percentage is null where the mean size is within the margin. Agreement between methods doesn't show that they're right.", "quantities": [{"quantity": "adsorption energy, in eV", "methods_and_checks": ["Plane-wave PAW DFT, with one adsorbate in a periodic slab's cell. A learned potential proposed the poses, r²SCAN+rVV10 relaxed the best, and the other functionals took its lowest structure, which they relaxed again on metals and left as it was elsewhere, so another form may be lower in them. Each value is for the lowest structure found in which the adsorbate stays whole, counted from the clean slab and the free adsorbate, and is negative for binding. A member that reacted in every start, or in effect in its lowest structure, is missing. Reactions weren't searched for and no barrier was calculated, so a member with no remark on a lower product may be only metastable too. Members can also differ in their cell, as each one's coverage shows, and unlike surfaces in their slab's thickness and in how fully they're ended."], "members": [{"member": "AlMe3", "note": "0.7 per nm²; no bond to the surface; counted from the monomer, though its vapour can be largely dimers; its class is unchecked against measurements", "r²SCAN+rVV10": -0.4, "rev-vdW-DF2": -0.34, "RPBE-D3": -0.38, "HSE06-D3": -0.48, "ωB97M-V": -0.43}, {"member": "AlMe2Cl", "note": "0.7 per nm²; no bond to the surface; counted from the monomer, though its vapour can be largely dimers; its class is unchecked against measurements", "r²SCAN+rVV10": -0.42, "rev-vdW-DF2": -0.35, "RPBE-D3": -0.38, "HSE06-D3": -0.52, "ωB97M-V": -0.45}, {"member": "AlMeCl2", "note": "0.7 per nm²; no bond to the surface; counted from the monomer, though its vapour can be largely dimers; its class is unchecked against measurements", "r²SCAN+rVV10": -0.42, "rev-vdW-DF2": -0.34, "RPBE-D3": -0.36, "HSE06-D3": -0.53, "ωB97M-V": -0.45}, {"member": "AlCl3", "note": "0.7 per nm²; no bond to the surface; counted from the monomer, though its vapour can be largely dimers; its class is unchecked against measurements", "r²SCAN+rVV10": -0.41, "rev-vdW-DF2": -0.31, "RPBE-D3": -0.31, "HSE06-D3": -0.53, "ωB97M-V": -0.44}], "agreement": {"margin": 0.05, "all methods": {"on_each_member's_sign": {"agree": 4, "disagree": 0}, "on_each_pair's_order": {"agree": 0, "disagree": 0, "too_close_to_tell": 6}}, "rev-vdW-DF2 against r²SCAN+rVV10": {"on_each_member's_sign": {"agree": 4, "disagree": 0}, "on_each_pair's_order": {"agree": 0, "disagree": 0, "too_close_to_tell": 6}, "mean_difference": 0.0775, "mean_absolute_difference_as_percent_of_the_mean_size": 18.8, "mean_absolute_difference_in_changes_between_members_as_percent_of_their_mean_size": null}, "RPBE-D3 against r²SCAN+rVV10": {"on_each_member's_sign": {"agree": 4, "disagree": 0}, "on_each_pair's_order": {"agree": 0, "disagree": 0, "too_close_to_tell": 6}, "mean_difference": 0.055, "mean_absolute_difference_as_percent_of_the_mean_size": 13.3, "mean_absolute_difference_in_changes_between_members_as_percent_of_their_mean_size": null}, "HSE06-D3 against r²SCAN+rVV10": {"on_each_member's_sign": {"agree": 4, "disagree": 0}, "on_each_pair's_order": {"agree": 0, "disagree": 0, "too_close_to_tell": 6}, "mean_difference": -0.103, "mean_absolute_difference_as_percent_of_the_mean_size": 24.8, "mean_absolute_difference_in_changes_between_members_as_percent_of_their_mean_size": null}, "ωB97M-V against r²SCAN+rVV10": {"on_each_member's_sign": {"agree": 4, "disagree": 0}, "on_each_pair's_order": {"agree": 0, "disagree": 0, "too_close_to_tell": 6}, "mean_difference": -0.03, "mean_absolute_difference_as_percent_of_the_mean_size": 7.3, "mean_absolute_difference_in_changes_between_members_as_percent_of_their_mean_size": null}}}]}